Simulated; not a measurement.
{"material": "Pm-3m ScAl₃(100) on P2₁/m In₆S₇(101)", "family": "metals on semiconductors and insulators", "design": {"substrate": "In6S7", "film": "ScAl3", "fit": 1}, "method": "One abrupt interface between two stoichiometric slabs in vacuum, at 0 K, with the film strained to the substrate. Indices are on the axes of each space group's standard setting. Each crystal was relaxed beforehand in r²SCAN+rVV10 in VASP. The learned potential PET-MAD ranked its faces and endings, and with D3 chose the arrangement, and but for magnetic metals and some other magnets set the film's thinning and inner displacements and each slab's far face, which DFT holds as they are. r²SCAN+rVV10 in our DFT code (PAW, 480 eV, dipole correction) relaxed up to 6 Å on each side of the interface, and the same atoms of each slab alone, for up to three pairs of endings. The values are those of the pair with the highest work of separation less the cost of its two cuts, which is the potential's less what the bare slabs gain in DFT. Band edges are those of the unstrained bulk crystals in HSE06, plus any spin–orbit shift from r²SCAN in VASP, lined up by the atoms' potentials in each slab's middle, and followed to the interface along any field there.", "check_against_measurements": {"summary": "The barriers were compared with published measurements on 249 pairs, whatever face was measured and with a pair's two barriers related by its measured gap, and were 0.45 eV off for electrons and 0.53 for holes (root mean square), with the largest misses on wide gaps. Their differences between two substrates under one metal beat predicting none, though for electrons only narrowly without the gaps of over 5 eV, but those between two metals on one substrate didn't: they were 0.44 eV off against 0.38, though 70% of those measured at 0.2 eV or more had the right sign. The works were compared with those of 62 pairs, mostly from liquid drops on ceramics or glass and then raised by 28% (the median by which the solid metals' calculated surface energies exceed their liquids' measured surface tensions), and were 0.76 J/m² too high on average, most of all on nitrides, SiC and diamond, and their differences were worse than predicting none (1.04 against 0.54 J/m²). The dipole is unchecked. Where two metals' barriers were calculated to differ by 0.65 eV or more, the measured difference was typically a third of that, so a ranking of metals is the calculation's, and may not hold in real contacts. The 25 electron barriers that were calculated at 0.6 eV or less, with 1.5 eV or more for holes, were 0.5 eV too low on average. About a fifth of the library was added after this comparison: most of its magnets, ordered alloys and semimetals, every crystal of over 24 atoms, and those with Pr, Nd or a noble gas. Eleven electron barriers with those metals, seven of them Cr's, were then 0.77 eV off, or 0.43 without Cr on BN, which was 2.2 eV too low. Three more were stopped unfinished.", "properties": {"electron barrier": {"bar": "missed, with an error in a change of substrate of 0.63 eV, against a bar of 0.40 and 1.31 for predicting no change", "least_change_taken_as_resolved": "0.65 eV"}, "hole barrier": {"bar": "missed, with an error in a change of substrate of 0.80 eV, against a bar of 0.40 and 1.71 for predicting no change", "least_change_taken_as_resolved": "0.8 eV"}}, "failed": {"a barrier's change between two metals on one substrate": "an error of 0.44 eV, against a bar of 0.40 and 0.38 for predicting no change", "work of separation": "an error in a change of 1.04 J/m², against a bar of 0.45 and 0.54 for predicting no change"}}, "known_limit": "Against measurements of liquid metals on crystals with a gap, this method's works of separation did worse than predicting no change. They are those of ideal, clean faces, and can be many times the measured ones, above all on diamond, SiC and nitrides.", "warnings": ["Only those faces of In₆S₇ that have small cells were tried, so it may have one of lower energy.", "Nothing tests how far the two crystals would react in time, or whether this interface could be grown. Other faces, endings or oxygen contents can give very different values."], "caution": "Some of these results are doubtful; see the notes after them.", "substrate": {"formula": "In6S7", "space_group": "P2_1/m", "lattice_lengths_A": [9.13, 3.886, 17.212], "face": "(101)", "cells_in_the_ending": 1, "outer_planes_before_relaxing": "InS, S₂ at 1.0 Å, In₂ at 1.4 Å, In at 1.8 Å (the cut goes through a plane of In₂S₂, and leaves it partly filled, with InS)", "on_the_relaxed_bare_face": "each element's outermost atom lies at a depth of 0.0 Å for S and 0.6 Å for In", "hse06_gap_eV": 0.71, "r2scan_rvv10_gap_without_spin_orbit_coupling_eV": 0.34, "spin_orbit_coupling_included": true, "bare_ionisation_energy_eV": 5.18, "bare_electron_affinity_eV": 4.47}, "film": {"formula": "ScAl3", "space_group": "Pm-3m", "lattice_lengths_A": [4.079, 4.079, 4.079], "face": "(100)", "cells_in_the_ending": 1, "outer_planes_before_relaxing": "ScAl, Al₂ at 2.0 Å", "on_the_relaxed_bare_face": "each element's outermost atom lies at a depth of 0.0 Å for Sc and 0.1 Å for Al", "note": "The lattice lengths are the unstrained crystal's, and the bare levels the strained film's.", "bare_work_function_eV": 3.69}, "fit": "5 cells of ScAl₃(100) on 1 of In₆S₇(101), with [010] along [010], in 81.9 Å² and 164 atoms; the film is strained by +3.4% and −4.8% in the plane and +1.0% along its normal", "values": {"electron_barrier_eV": 0.2, "hole_barrier_eV": 0.5, "work_of_separation_J_per_m2": 1.26, "shortest_distance_across_A": 2.47, "interface_dipole_eV": -0.98}, "standard_errors": {"electron_barrier_eV": 0.2, "hole_barrier_eV": 0.2, "interface_dipole_eV": 0.2}, "definitions": {"electron_barrier_eV": "The substrate's conduction edge less the Fermi level.", "hole_barrier_eV": "The Fermi level less the substrate's valence edge.", "work_of_separation_J_per_m2": "The energy to part the interface into two relaxed slabs, with the film still strained.", "shortest_distance_across_A": "The shortest distance between an atom of the substrate and one of the film.", "interface_dipole_eV": "How far joining raises the film's levels against the substrate's, from where a common vacuum level puts them.", "standard_errors": "Rough allowances for tied endings, a field in a slab, charge in r²SCAN's bands or a semimetal's gap on the k-mesh. They aren't statistical, and leave out the method's own error."}, "search": ["the learned potential PET-MAD, with D3's dispersion, relaxed 32 placings of 2 pairs of endings, and has a work of separation of 1.31 J/m² for this one", "In₆S₇ ends, before relaxing and in one cell of its face, in InS, S₂ at 1.0 Å, In₂ at 1.4 Å, In at 1.8 Å (the cut goes through a plane of In₂S₂, and leaves it partly filled, with InS)", "ScAl₃ ends, before relaxing and in one cell of its face, in ScAl, Al₂ at 2.0 Å"], "other_endings": ["in the same DFT with ScAl₃ ending in Al₂, ScAl at 2.0 Å, which ranks 0.33 J/m² behind: electron barrier 0.21 eV, hole barrier 0.49 eV, dipole −0.31 eV and work of separation 0.98 J/m², with a bare work function of 4.37 eV for ScAl₃ and Al–S nearest across (its joined cell's furthest atom, of S, moved 1.17 Å)"], "bonding": "shortest distance across 2.47 Å (Al–S, the film's atom first); contacts within 1.17 times their covalent radii and 0.7 Å of both atoms' shortest: Al–S 3.7 per nm² at 2.47–2.53 Å, Sc–S 6.1 per nm² at 2.51–2.61 Å, Sc–In 2.4 per nm² at 2.80–2.99 Å", "structure": {"cell_A": [[3.886, 0.0, 0.0], [0.0, 21.082, 0.0], [0.0, 0.0, 56.0]], "symbols": "In S S S In In In S S In In S S S S In In S S In In In S S S In In S S S In In In S S In In S S S S In In S S In In In S S S In In S S S In In In S S In In S S S S In In S S In In In S S S In In S S S In In In S S In In S S S S In In S S In In In S S S In Al Al Sc Al Al Al Sc Al Al Al Sc Al Al Al Sc Al Al Al Sc Al Al Al Sc Al Al Al Sc Al Al Al Sc Al Al Al Sc Al Al Al Sc Al Al Al Sc Al Al Al Sc Al Al Al Sc Al Al Al Sc Al Al Al Sc Al", "substrate_atoms": 104, "positions_from_the_learned_potential_A": [[3.01, 12.64, 8.12], [1.07, 14.09, 7.54], [2.38, 20.19, 7.75], [2.94, 7.62, 8.5], [2.95, 10.03, 8.95], [0.43, 19.17, 8.82], [0.89, 1.82, 9.15], [3.17, 16.93, 9.43], [0.99, 4.72, 9.97], [1.08, 15.17, 9.96], [0.99, 7.29, 10.21], [1.0, 9.97, 10.59], [3.01, 13.55, 10.63], [0.88, 19.56, 11.29], [2.9, 1.77, 11.54], [2.92, 4.44, 11.68], [2.84, 18.01, 11.88], [2.93, 7.06, 12.09], [1.17, 16.05, 12.45], [2.94, 10.32, 12.88], [2.91, 14.19, 13.14], [0.97, 1.66, 13.26], [0.97, 4.18, 13.47], [0.97, 12.52, 13.71], [2.91, 18.69, 14.41], [0.97, 20.32, 14.59], [2.91, 7.14, 14.68], [0.97, 8.77, 14.86], [2.91, 14.94, 15.56], [2.91, 2.19, 15.8], [2.91, 4.72, 16.01], [0.97, 13.27, 16.13], [0.97, 17.07, 16.5], [2.91, 11.41, 16.81], [0.97, 20.42, 17.21], [0.97, 9.48, 17.35], [0.97, 1.96, 17.57], [0.97, 4.58, 17.71], [2.91, 7.94, 18.01], [0.97, 14.03, 18.55], [2.91, 17.39, 18.86], [2.91, 20.0, 19.0], [2.91, 12.48, 19.21], [2.91, 1.55, 19.36], [0.97, 10.56, 19.75], [2.91, 4.9, 20.06], [2.91, 8.7, 20.44], [0.97, 17.25, 20.55], [0.97, 19.77, 20.77], [0.97, 7.02, 21.0], [2.91, 13.19, 21.7], [0.97, 14.83, 21.88], [2.91, 1.64, 21.97], [0.97, 3.28, 22.15], [2.91, 9.45, 22.86], [2.91, 17.78, 23.09], [2.91, 20.31, 23.3], [0.97, 7.78, 23.42], [0.97, 11.58, 23.8], [2.91, 5.91, 24.1], [0.97, 14.93, 24.5], [0.97, 3.99, 24.65], [0.97, 17.55, 24.86], [0.97, 20.17, 25.0], [2.91, 2.45, 25.3], [0.97, 8.54, 25.85], [2.91, 11.9, 26.15], [2.91, 14.51, 26.29], [2.91, 6.99, 26.5], [2.91, 17.14, 26.65], [0.97, 5.07, 27.05], [2.91, 20.49, 27.35], [2.91, 3.2, 27.73], [0.97, 11.76, 27.85], [0.97, 14.28, 28.06], [0.97, 1.53, 28.29], [2.91, 7.7, 29.0], [0.97, 9.34, 29.18], [2.91, 17.24, 29.27], [0.97, 18.87, 29.45], [2.91, 3.96, 30.15], [2.91, 12.29, 30.38], [2.91, 14.82, 30.6], [0.97, 2.29, 30.71], [0.98, 6.22, 31.49], [2.92, 0.39, 31.39], [0.97, 9.52, 31.88], [0.97, 19.41, 31.98], [0.97, 12.15, 32.18], [0.97, 14.81, 32.27], [2.91, 17.89, 32.65], [0.98, 2.87, 33.39], [2.91, 6.87, 33.93], [2.91, 9.45, 33.71], [2.92, 1.13, 33.82], [2.92, 12.06, 33.92], [0.97, 20.4, 34.41], [2.92, 15.02, 34.35], [2.92, 18.57, 35.25], [0.97, 6.93, 35.7], [0.97, 9.53, 35.49], [0.97, 15.56, 36.59], [2.91, 1.41, 36.43], [0.98, 3.9, 35.72], [0.97, 11.47, 48.43], [2.91, 13.58, 48.46], [0.97, 13.57, 46.31], [2.91, 11.47, 46.36], [0.96, 11.47, 44.27], [2.91, 13.58, 44.26], [0.97, 13.57, 42.22], [2.91, 11.47, 42.22], [0.96, 11.46, 40.15], [2.91, 13.56, 40.13], [0.96, 13.52, 38.08], [2.91, 11.47, 38.19], [0.97, 7.25, 48.43], [2.91, 9.36, 48.46], [0.97, 9.36, 46.31], [2.91, 7.25, 46.36], [0.96, 7.25, 44.27], [2.91, 9.36, 44.26], [0.96, 9.37, 42.23], [2.91, 7.26, 42.22], [0.96, 7.31, 40.18], [2.91, 9.4, 40.12], [0.96, 9.39, 37.96], [2.91, 7.29, 38.25], [0.97, 3.03, 48.43], [2.91, 5.14, 48.46], [0.97, 5.14, 46.31], [2.91, 3.04, 46.36], [0.96, 3.03, 44.27], [2.91, 5.14, 44.26], [0.97, 5.13, 42.2], [2.91, 3.03, 42.2], [0.96, 3.01, 40.09], [2.91, 5.22, 40.18], [0.96, 5.23, 38.16], [2.91, 3.15, 38.1], [0.97, 19.9, 48.43], [2.91, 0.93, 48.46], [0.97, 0.92, 46.31], [2.91, 19.9, 46.36], [0.96, 19.9, 44.27], [2.91, 0.93, 44.26], [0.96, 0.93, 42.21], [2.91, 19.9, 42.2], [0.96, 19.88, 40.12], [2.91, 0.91, 40.12], [0.96, 0.9, 38.02], [2.91, 19.88, 38.21], [0.97, 15.68, 48.43], [2.91, 17.79, 48.46], [0.97, 17.79, 46.31], [2.91, 15.68, 46.36], [0.96, 15.68, 44.27], [2.91, 17.79, 44.26], [0.96, 17.79, 42.2], [2.91, 15.69, 42.19], [0.96, 15.69, 40.18], [2.91, 17.79, 40.05], [0.96, 17.81, 37.89], [2.9, 15.65, 38.21]], "relaxed_positions_A": [[3.01, 12.64, 8.12], [1.07, 14.09, 7.54], [2.38, 20.19, 7.75], [2.94, 7.62, 8.5], [2.95, 10.03, 8.95], [0.43, 19.17, 8.82], [0.89, 1.82, 9.15], [3.17, 16.93, 9.43], [0.99, 4.72, 9.97], [1.08, 15.17, 9.96], [0.99, 7.29, 10.21], [1.0, 9.97, 10.59], [3.01, 13.55, 10.63], [0.88, 19.56, 11.29], [2.9, 1.77, 11.54], [2.92, 4.44, 11.68], [2.84, 18.01, 11.88], [2.93, 7.06, 12.09], [1.17, 16.05, 12.45], [2.94, 10.32, 12.88], [2.91, 14.19, 13.14], [0.97, 1.66, 13.26], [0.97, 4.18, 13.47], [0.97, 12.52, 13.71], [2.91, 18.69, 14.41], [0.97, 20.32, 14.59], [2.91, 7.14, 14.68], [0.97, 8.77, 14.86], [2.91, 14.94, 15.56], [2.91, 2.19, 15.8], [2.91, 4.72, 16.01], [0.97, 13.27, 16.13], [0.97, 17.07, 16.5], [2.91, 11.41, 16.81], [0.97, 20.42, 17.21], [0.97, 9.48, 17.35], [0.97, 1.96, 17.57], [0.97, 4.58, 17.71], [2.91, 7.94, 18.01], [0.97, 14.03, 18.55], [2.91, 17.39, 18.86], [2.91, 20.0, 19.0], [2.91, 12.48, 19.21], [2.91, 1.55, 19.36], [0.97, 10.56, 19.75], [2.91, 4.9, 20.06], [2.91, 8.7, 20.44], [0.97, 17.25, 20.55], [0.97, 19.77, 20.77], [0.97, 7.02, 21.0], [2.91, 13.19, 21.7], [0.97, 14.83, 21.88], [2.91, 1.64, 21.97], [0.97, 3.28, 22.15], [2.91, 9.45, 22.86], [2.91, 17.78, 23.09], [2.91, 20.31, 23.3], [0.97, 7.78, 23.42], [0.97, 11.58, 23.8], [2.91, 5.91, 24.1], [0.97, 14.93, 24.5], [0.97, 3.99, 24.65], [0.97, 17.55, 24.86], [0.97, 20.17, 25.0], [2.91, 2.45, 25.3], [0.97, 8.54, 25.85], [2.91, 11.9, 26.15], [2.91, 14.51, 26.29], [2.91, 6.99, 26.5], [2.91, 17.14, 26.65], [0.97, 5.07, 27.05], [2.91, 20.49, 27.35], [2.91, 3.2, 27.73], [0.97, 11.76, 27.85], [0.97, 14.28, 28.06], [0.97, 1.53, 28.29], [2.91, 7.7, 29.0], [0.97, 9.34, 29.18], [2.91, 17.24, 29.27], [0.97, 18.87, 29.45], [2.91, 3.96, 30.15], [2.91, 12.29, 30.38], [2.91, 14.82, 30.6], [0.97, 2.29, 30.71], [0.98, 6.24, 31.52], [2.92, 0.38, 31.37], [0.97, 9.47, 31.85], [0.97, 19.34, 31.96], [0.97, 12.12, 32.18], [0.97, 14.78, 32.27], [2.91, 17.84, 32.57], [0.97, 2.86, 33.37], [2.91, 6.8, 33.89], [2.91, 9.4, 33.68], [2.92, 1.13, 33.78], [2.91, 12.01, 33.9], [0.97, 20.34, 34.36], [2.91, 15.07, 34.34], [2.92, 18.55, 35.24], [0.97, 6.9, 35.7], [0.97, 9.47, 35.45], [0.97, 15.53, 36.67], [2.91, 1.48, 36.34], [0.98, 3.81, 35.77], [0.97, 11.47, 48.48], [2.91, 13.58, 48.5], [0.97, 13.58, 46.35], [2.91, 11.47, 46.4], [0.96, 11.47, 44.31], [2.91, 13.58, 44.31], [0.97, 13.57, 42.24], [2.91, 11.46, 42.25], [0.97, 11.45, 40.18], [2.91, 13.56, 40.17], [0.97, 13.47, 38.11], [2.91, 11.44, 38.26], [0.97, 7.25, 48.48], [2.91, 9.37, 48.5], [0.97, 9.36, 46.35], [2.91, 7.26, 46.4], [0.96, 7.25, 44.31], [2.91, 9.37, 44.31], [0.97, 9.37, 42.25], [2.91, 7.26, 42.25], [0.97, 7.3, 40.21], [2.91, 9.38, 40.14], [0.97, 9.38, 37.96], [2.91, 7.27, 38.27], [0.97, 3.04, 48.48], [2.91, 5.15, 48.5], [0.97, 5.15, 46.35], [2.91, 3.04, 46.4], [0.96, 3.04, 44.31], [2.91, 5.15, 44.31], [0.97, 5.14, 42.24], [2.91, 3.03, 42.23], [0.97, 3.03, 40.12], [2.91, 5.2, 40.21], [0.97, 5.24, 38.18], [2.91, 3.16, 38.14], [0.97, 19.9, 48.48], [2.91, 0.93, 48.5], [0.97, 0.93, 46.35], [2.91, 19.91, 46.4], [0.96, 19.9, 44.31], [2.91, 0.93, 44.31], [0.97, 0.93, 42.22], [2.91, 19.9, 42.21], [0.97, 19.88, 40.15], [2.91, 0.92, 40.12], [0.97, 0.91, 37.99], [2.91, 19.89, 38.25], [0.97, 15.69, 48.48], [2.91, 17.8, 48.5], [0.97, 17.8, 46.35], [2.91, 15.69, 46.4], [0.96, 15.69, 44.31], [2.91, 17.8, 44.31], [0.97, 17.8, 42.23], [2.91, 15.69, 42.26], [0.97, 15.69, 40.23], [2.91, 17.8, 40.1], [0.97, 17.83, 37.92], [2.91, 15.65, 38.28]], "largest_force_eV_per_A": 0.033}, "notes_on_the_results": {"warnings": ["In₆S₇'s bare levels, and so the dipole, are those of its partly filled plane, and may be far from a real surface's. So may the line-up, where the crystals hardly bond.", "The Fermi level has reached r²SCAN's own conduction band, whose carriers hold it back, so the barriers are less sure. The edges are read just behind the relaxed atoms.", "The joined cell has rearranged, moving an atom of S in In₆S₇ by 1.9 Å, and another search could end elsewhere."]}, "run_times": ["structure search with the learned potential PET-MAD and D3 (164 atoms): 440 s on 16 vCPUs (AMD EPYC).", "r²SCAN+rVV10 potentials and edges of a bulk crystal in our DFT code (26 atoms): 20 s on 16 vCPUs (AMD EPYC).", "HSE06 band edges of a bulk crystal in our DFT code (26 atoms): 10 s on 60 vCPUs (AMD EPYC).", "r²SCAN+rVV10 relaxation of a slab in our DFT code, 5 runs (60 to 164 atoms): 47 to 770 s each on 16 vCPUs (AMD EPYC, Intel Xeon).", "r²SCAN+rVV10 single point of a slab in our DFT code, 2 runs (164 atoms): 192 to 201 s each on 60 vCPUs (AMD EPYC, Intel Xeon).", "r²SCAN+rVV10 single point of a slab in our DFT code, 3 runs (60 to 104 atoms): 25 to 130 s each on 16 vCPUs (AMD EPYC)."]}